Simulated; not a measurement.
{"material": "Fddd TiGe₂(111) on I-42d CuAlS₂(101)", "family": "metals on semiconductors and insulators", "design": {"substrate": "CuAlS2", "film": "TiGe2", "fit": 1}, "method": "One abrupt interface between two stoichiometric slabs in vacuum, at 0 K, with the film strained to the substrate. Indices are on the axes of each space group's standard setting. Each crystal was relaxed beforehand in r²SCAN+rVV10 in VASP. The learned potential PET-MAD ranked its faces and endings, and with D3 chose the arrangement, and but for magnetic metals and some other magnets set the film's thinning and inner displacements and each slab's far face, which DFT holds as they are. r²SCAN+rVV10 in our DFT code (PAW, 480 eV, dipole correction) relaxed up to 6 Å on each side of the interface, and the same atoms of each slab alone, for up to three pairs of endings. The values are those of the pair with the highest work of separation less the cost of its two cuts, which is the potential's less what the bare slabs gain in DFT. Band edges are those of the unstrained bulk crystals in HSE06, plus any spin–orbit shift from r²SCAN in VASP, lined up by the atoms' potentials in each slab's middle, and followed to the interface along any field there.", "check_against_measurements": {"summary": "The barriers were compared with published measurements on 249 pairs, whatever face was measured and with a pair's two barriers related by its measured gap, and were 0.45 eV off for electrons and 0.53 for holes (root mean square), with the largest misses on wide gaps. Their differences between two substrates under one metal beat predicting none, though for electrons only narrowly without the gaps of over 5 eV, but those between two metals on one substrate didn't: they were 0.44 eV off against 0.38, though 70% of those measured at 0.2 eV or more had the right sign. The works were compared with those of 62 pairs, mostly from liquid drops on ceramics or glass and then raised by 28% (the median by which the solid metals' calculated surface energies exceed their liquids' measured surface tensions), and were 0.76 J/m² too high on average, most of all on nitrides, SiC and diamond, and their differences were worse than predicting none (1.04 against 0.54 J/m²). The dipole is unchecked. Where two metals' barriers were calculated to differ by 0.65 eV or more, the measured difference was typically a third of that, so a ranking of metals is the calculation's, and may not hold in real contacts. The 25 electron barriers that were calculated at 0.6 eV or less, with 1.5 eV or more for holes, were 0.5 eV too low on average. About a fifth of the library was added after this comparison: most of its magnets, ordered alloys and semimetals, every crystal of over 24 atoms, and those with Pr, Nd or a noble gas. Eleven electron barriers with those metals, seven of them Cr's, were then 0.77 eV off, or 0.43 without Cr on BN, which was 2.2 eV too low. Three more were stopped unfinished.", "properties": {"electron barrier": {"bar": "missed, with an error in a change of substrate of 0.63 eV, against a bar of 0.40 and 1.31 for predicting no change", "least_change_taken_as_resolved": "0.65 eV"}, "hole barrier": {"bar": "missed, with an error in a change of substrate of 0.80 eV, against a bar of 0.40 and 1.71 for predicting no change", "least_change_taken_as_resolved": "0.8 eV"}}, "failed": {"a barrier's change between two metals on one substrate": "an error of 0.44 eV, against a bar of 0.40 and 0.38 for predicting no change", "work of separation": "an error in a change of 1.04 J/m², against a bar of 0.45 and 0.54 for predicting no change"}}, "known_limit": "Against measurements of liquid metals on crystals with a gap, this method's works of separation did worse than predicting no change. They are those of ideal, clean faces, and can be many times the measured ones, above all on diamond, SiC and nitrides. Our DFT code often warns that a k-mesh, which is shifted off Γ, lacks the crystal's symmetry. For 107 bulk crystals with that warning, the HSE06 gaps were within 0.1 eV of VASP's. Its effect on the slabs is untested.", "warnings": ["Nothing tests how far the two crystals would react in time, or whether this interface could be grown. Other faces, endings or oxygen contents can give very different values."], "substrate": {"formula": "CuAlS2", "space_group": "I-42d", "lattice_lengths_A": [5.277, 5.277, 10.446], "face": "(101)", "cells_in_the_ending": 1, "outer_planes_before_relaxing": "Cu, S at 0.6 Å, Cu at 1.2 Å, S at 1.8 Å", "on_the_relaxed_bare_face": "each element's outermost atom lies at a depth of 0.0 Å for S, 0.5 Å for Cu and 1.9 Å for Al", "hse06_gap_eV": 3.14, "r2scan_rvv10_gap_without_spin_orbit_coupling_eV": 2.24, "spin_orbit_coupling_included": true, "bare_ionisation_energy_eV": 6.24, "bare_electron_affinity_eV": 3.11}, "film": {"formula": "TiGe2", "space_group": "Fddd", "lattice_lengths_A": [5.016, 8.589, 8.74], "face": "(111)", "cells_in_the_ending": 1, "outer_planes_before_relaxing": "Ge, Ge at 1.0 Å, Ti at 1.3 Å, Ti at 2.3 Å", "on_the_relaxed_bare_face": "each element's outermost atom lies at a depth of 0.0 Å for Ge and 1.2 Å for Ti", "note": "The lattice lengths are the unstrained crystal's, and the bare levels the strained film's.", "bare_work_function_eV": 4.44}, "fit": "4 cells of TiGe₂(111) on 3 of CuAlS₂(101), with [1-21] along [1-3-1], in 92.6 Å² and 168 atoms; the film is strained by −0.2% and −4.3% in the plane and +1.5% along its normal", "values": {"electron_barrier_eV": 1.62, "hole_barrier_eV": 1.52, "work_of_separation_J_per_m2": 0.86, "shortest_distance_across_A": 2.35, "interface_dipole_eV": -0.29}, "standard_errors": {}, "definitions": {"electron_barrier_eV": "The substrate's conduction edge less the Fermi level.", "hole_barrier_eV": "The Fermi level less the substrate's valence edge.", "work_of_separation_J_per_m2": "The energy to part the interface into two relaxed slabs, with the film still strained.", "shortest_distance_across_A": "The shortest distance between an atom of the substrate and one of the film.", "interface_dipole_eV": "How far joining raises the film's levels against the substrate's, from where a common vacuum level puts them."}, "search": ["the learned potential PET-MAD, with D3's dispersion, relaxed 64 placings of 2 pairs of endings, and has a work of separation of 0.94 J/m² for this one", "CuAlS₂ ends, before relaxing and in one cell of its face, in Cu, S at 0.6 Å, Cu at 1.2 Å, S at 1.8 Å", "TiGe₂ ends, before relaxing and in one cell of its face, in Ge, Ge at 1.0 Å, Ti at 1.3 Å, Ti at 2.3 Å"], "other_endings": ["in the same DFT with CuAlS₂ ending in S, Al at 0.6 Å, S at 1.1 Å, Al at 1.7 Å, which ranks 0.33 J/m² behind: electron barrier 1.80 eV, hole barrier 1.33 eV, dipole −0.74 eV and work of separation 0.52 J/m², with a bare ionisation energy of 6.51 eV for CuAlS₂ and Ge–S nearest across (its joined cell's furthest atom, of Ge, moved 0.89 Å)"], "bonding": "shortest distance across 2.35 Å (Ge–Cu, the film's atom first); contacts within 1.17 times their covalent radii and 0.7 Å of both atoms' shortest: Ge–Cu 13.0 per nm² at 2.35–2.84 Å, Ge–S 1.1 per nm² at 2.41 Å, Ti–S 3.2 per nm² at 2.48–2.97 Å, Ti–Cu 4.3 per nm² at 2.65–3.10 Å", "structure": {"cell_A": [[7.916, 5.852, 0.0], [-7.916, 5.852, 0.0], [0.0, 0.0, 43.2]], "symbols": "S Al S Al S Cu S Cu S Al S Al S Cu S Cu S Al S Al S Cu S Cu S Al S Al S Cu S Cu S Al S Al S Cu S Cu S Al S Al S Cu S Cu S Al S Al S Cu S Cu S Al S Al S Cu S Cu S Al S Al S Cu S Cu S Al S Al S Cu S Cu S Al S Al S Cu S Cu S Al S Al S Cu S Cu Ge Ge Ti Ti Ge Ge Ge Ge Ti Ti Ge Ge Ge Ge Ti Ti Ge Ge Ge Ge Ti Ti Ge Ge Ge Ge Ti Ti Ge Ge Ge Ge Ti Ti Ge Ge Ge Ge Ti Ti Ge Ge Ge Ge Ti Ti Ge Ge Ge Ge Ti Ti Ge Ge Ge Ge Ti Ti Ge Ge Ge Ge Ti Ti Ge Ge Ge Ge Ti Ti Ge Ge", "substrate_atoms": 96, "positions_from_the_learned_potential_A": [[-1.31, 7.48, 6.56], [-0.41, 9.06, 7.71], [-3.97, 5.18, 7.49], [2.65, 6.82, 8.19], [1.41, 8.64, 8.9], [-5.12, 4.57, 9.36], [-1.35, 6.27, 10.01], [-0.04, 8.06, 10.56], [-3.95, 4.0, 11.24], [-0.0, 11.61, 11.79], [1.35, 7.52, 12.37], [2.64, 9.28, 12.96], [-6.6, 5.17, 13.52], [-0.0, 6.94, 14.14], [3.92, 8.71, 14.73], [-0.0, 10.47, 15.32], [1.32, 6.39, 15.94], [2.64, 8.13, 16.5], [1.35, 9.89, 17.08], [-5.28, 5.8, 17.67], [-1.32, 7.55, 18.23], [-0.0, 9.32, 18.85], [-3.95, 5.26, 19.42], [2.65, 6.98, 20.02], [1.35, 8.79, 20.59], [-5.26, 4.69, 21.15], [-1.24, 6.44, 21.8], [0.06, 8.24, 22.35], [-3.85, 4.13, 22.82], [-2.14, 5.66, 23.82], [1.36, 7.84, 24.16], [-4.79, 3.84, 24.88], [1.33, 1.63, 6.56], [2.22, 3.2, 7.71], [6.58, 5.18, 7.49], [-2.63, 6.82, 8.19], [-3.87, 8.64, 8.9], [5.43, 4.57, 9.36], [-6.63, 6.27, 10.01], [2.6, 2.21, 10.56], [-1.31, 9.86, 11.24], [2.64, 5.75, 11.79], [-3.92, 7.52, 12.37], [-2.64, 9.28, 12.96], [3.96, 5.17, 13.52], [-5.28, 6.94, 14.14], [-1.35, 8.71, 14.73], [2.64, 4.61, 15.32], [-3.96, 6.39, 15.94], [-2.64, 8.13, 16.5], [3.99, 4.04, 17.08], [5.28, 5.8, 17.67], [1.32, 1.7, 18.23], [2.64, 3.47, 18.85], [6.56, 5.23, 19.45], [-2.62, 7.01, 20.05], [-3.98, 8.76, 20.66], [5.26, 4.65, 21.21], [-6.53, 6.45, 21.78], [2.69, 2.34, 22.46], [-1.32, 9.92, 22.94], [-7.88, 5.84, 23.51], [-3.99, 7.58, 24.23], [-2.28, 9.0, 24.96], [3.97, 7.48, 6.56], [-3.05, 3.2, 7.71], [1.31, 5.18, 7.49], [0.01, 0.97, 8.19], [-1.23, 2.79, 8.9], [0.16, 4.57, 9.36], [3.93, 6.27, 10.01], [-2.68, 2.21, 10.56], [1.33, 4.0, 11.24], [-2.64, 5.75, 11.79], [-1.28, 1.66, 12.37], [-0.0, 3.42, 12.96], [-1.32, 5.17, 13.52], [5.28, 6.94, 14.14], [1.28, 2.85, 14.73], [-2.64, 4.61, 15.32], [6.6, 6.39, 15.94], [-0.0, 2.28, 16.5], [-1.28, 4.04, 17.08], [-0.0, 5.8, 17.67], [3.96, 7.55, 18.23], [-2.64, 3.47, 18.85], [1.29, 5.23, 19.43], [0.02, 1.13, 20.03], [-1.32, 2.88, 20.65], [-0.02, 4.65, 21.16], [3.97, 6.41, 21.79], [-2.6, 2.26, 22.43], [1.3, 4.11, 22.91], [2.54, 5.95, 23.51], [-1.45, 1.58, 24.25], [-0.31, 3.7, 24.41], [0.95, 4.29, 36.64], [-1.55, 3.86, 35.97], [0.14, 1.95, 35.52], [2.97, 3.43, 34.66], [0.57, 4.37, 34.16], [1.43, 1.49, 33.33], [-0.99, 2.41, 32.97], [1.84, 3.93, 31.96], [-0.56, 4.86, 31.64], [0.21, 2.02, 30.69], [-2.14, 2.97, 30.28], [0.61, 4.51, 29.4], [2.15, 2.5, 28.99], [-0.95, 2.56, 27.88], [0.66, 0.6, 27.78], [-0.57, 5.05, 26.85], [1.1, 3.23, 26.33], [-2.39, 3.79, 25.45], [-3.01, 7.22, 36.64], [-5.51, 6.79, 35.97], [-3.82, 4.87, 35.52], [-0.99, 6.36, 34.66], [-3.39, 7.29, 34.16], [-2.53, 4.42, 33.33], [-4.95, 5.34, 32.97], [-2.12, 6.85, 31.96], [-4.52, 7.78, 31.64], [-3.74, 4.95, 30.71], [-6.08, 5.91, 30.3], [-3.31, 7.54, 29.36], [-1.82, 5.45, 29.06], [-4.98, 5.42, 27.93], [-3.37, 3.45, 27.74], [-4.57, 7.99, 26.65], [-2.94, 6.05, 26.66], [-6.35, 5.64, 25.39], [6.89, 5.75, 36.64], [4.39, 5.33, 35.97], [-1.84, 9.26, 35.52], [0.99, 10.75, 34.66], [6.5, 5.83, 34.16], [-0.55, 8.81, 33.33], [4.94, 3.87, 32.97], [-0.14, 11.24, 31.96], [5.38, 6.32, 31.64], [-1.74, 9.34, 30.72], [3.82, 4.43, 30.25], [6.57, 6.0, 29.36], [0.14, 9.83, 28.97], [4.99, 4.01, 27.67], [-1.32, 7.92, 27.68], [5.55, 6.48, 26.69], [-0.68, 10.46, 26.27], [3.74, 4.95, 25.38], [2.93, 8.68, 36.64], [0.43, 8.25, 35.97], [2.12, 6.34, 35.52], [4.94, 7.82, 34.66], [2.55, 8.76, 34.16], [3.41, 5.88, 33.33], [0.99, 6.8, 32.97], [3.82, 8.32, 31.96], [1.42, 9.25, 31.64], [2.2, 6.41, 30.7], [-0.14, 7.37, 30.31], [2.58, 8.89, 29.39], [4.15, 6.87, 29.0], [1.02, 6.88, 27.91], [2.6, 4.9, 27.83], [1.48, 9.25, 26.84], [3.15, 7.3, 26.53], [-0.66, 7.1, 25.24]], "relaxed_positions_A": [[-1.31, 7.48, 6.56], [-0.41, 9.06, 7.71], [-3.97, 5.18, 7.49], [2.65, 6.82, 8.19], [1.41, 8.64, 8.9], [-5.12, 4.57, 9.36], [-1.35, 6.27, 10.01], [-0.04, 8.06, 10.56], [-3.95, 4.0, 11.24], [0.0, 11.61, 11.79], [1.35, 7.52, 12.37], [2.64, 9.28, 12.96], [-6.6, 5.17, 13.52], [0.0, 6.94, 14.14], [3.92, 8.71, 14.73], [0.0, 10.47, 15.32], [1.32, 6.39, 15.94], [2.64, 8.13, 16.5], [1.35, 9.89, 17.08], [-5.28, 5.8, 17.67], [-1.32, 7.55, 18.23], [0.0, 9.32, 18.85], [-3.95, 5.26, 19.41], [2.64, 6.98, 20.02], [1.34, 8.78, 20.6], [-5.25, 4.68, 21.16], [-1.25, 6.43, 21.88], [0.07, 8.23, 22.37], [-3.86, 4.15, 22.83], [-1.72, 5.6, 24.05], [1.37, 7.89, 24.21], [-4.75, 3.89, 24.91], [1.33, 1.63, 6.56], [2.22, 3.2, 7.71], [6.58, 5.18, 7.49], [-2.63, 6.82, 8.19], [-3.87, 8.64, 8.9], [5.43, 4.57, 9.36], [-6.63, 6.27, 10.01], [2.6, 2.21, 10.56], [-1.31, 9.86, 11.24], [2.64, 5.75, 11.79], [-3.92, 7.52, 12.37], [-2.64, 9.28, 12.96], [3.96, 5.17, 13.52], [-5.28, 6.94, 14.14], [-1.35, 8.71, 14.73], [2.64, 4.61, 15.32], [-3.96, 6.39, 15.94], [-2.64, 8.13, 16.5], [3.99, 4.04, 17.08], [5.28, 5.8, 17.67], [1.32, 1.7, 18.23], [2.64, 3.47, 18.85], [6.56, 5.24, 19.44], [-2.6, 7.0, 20.09], [-3.96, 8.77, 20.65], [5.25, 4.68, 21.2], [-6.48, 6.49, 21.73], [2.69, 2.39, 22.46], [-1.28, 9.96, 22.89], [-7.79, 5.86, 23.44], [-4.03, 7.74, 24.26], [-2.35, 9.22, 24.85], [3.97, 7.48, 6.56], [-3.05, 3.2, 7.71], [1.31, 5.18, 7.49], [0.01, 0.97, 8.19], [-1.23, 2.79, 8.9], [0.16, 4.57, 9.36], [3.93, 6.27, 10.01], [-2.68, 2.21, 10.56], [1.33, 4.0, 11.24], [-2.64, 5.75, 11.79], [-1.28, 1.66, 12.37], [0.0, 3.42, 12.96], [-1.32, 5.17, 13.52], [5.28, 6.94, 14.14], [1.28, 2.85, 14.73], [-2.64, 4.61, 15.32], [6.6, 6.39, 15.94], [0.0, 2.28, 16.5], [-1.28, 4.04, 17.08], [0.0, 5.8, 17.67], [3.96, 7.55, 18.23], [-2.64, 3.47, 18.85], [1.28, 5.23, 19.44], [-0.0, 1.15, 20.02], [-1.34, 2.88, 20.67], [-0.05, 4.66, 21.17], [3.94, 6.41, 21.82], [-2.63, 2.27, 22.46], [1.28, 4.12, 22.92], [2.51, 5.97, 23.6], [-1.45, 1.47, 24.23], [-0.25, 3.53, 24.44], [0.91, 4.29, 36.65], [-1.59, 3.87, 35.98], [0.09, 1.95, 35.53], [2.92, 3.44, 34.67], [0.52, 4.37, 34.17], [1.39, 1.5, 33.34], [-1.04, 2.41, 32.98], [1.79, 3.93, 31.97], [-0.6, 4.86, 31.65], [0.21, 2.01, 30.68], [-2.16, 2.95, 30.33], [0.61, 4.46, 29.42], [2.18, 2.49, 29.01], [-0.99, 2.54, 27.95], [0.65, 0.59, 27.8], [-0.59, 5.07, 26.76], [1.01, 3.07, 26.43], [-2.37, 3.65, 25.44], [-3.05, 7.22, 36.65], [-5.55, 6.79, 35.98], [-3.87, 4.87, 35.53], [-1.04, 6.36, 34.67], [-3.44, 7.29, 34.17], [-2.57, 4.42, 33.34], [-4.99, 5.34, 32.98], [-2.17, 6.86, 31.97], [-4.56, 7.78, 31.65], [-3.74, 4.95, 30.73], [-6.1, 5.88, 30.32], [-3.33, 7.44, 29.39], [-1.81, 5.41, 29.04], [-4.98, 5.43, 27.89], [-3.38, 3.46, 27.73], [-4.55, 8.02, 26.68], [-2.95, 6.02, 26.57], [-6.47, 5.56, 25.43], [6.84, 5.75, 36.65], [4.34, 5.33, 35.98], [-1.89, 9.26, 35.53], [0.94, 10.75, 34.67], [6.46, 5.83, 34.17], [-0.59, 8.81, 33.34], [4.9, 3.87, 32.98], [-0.19, 11.24, 31.97], [5.33, 6.32, 31.65], [-1.76, 9.34, 30.71], [3.8, 4.42, 30.32], [6.56, 5.96, 29.39], [0.19, 9.83, 29.03], [4.99, 4.04, 27.93], [-1.33, 7.93, 27.79], [5.53, 6.47, 26.63], [-0.79, 10.34, 26.4], [3.68, 4.94, 25.44], [2.88, 8.68, 36.65], [0.38, 8.26, 35.98], [2.07, 6.34, 35.53], [4.9, 7.82, 34.67], [2.5, 8.76, 34.17], [3.37, 5.88, 33.34], [0.94, 6.8, 32.98], [3.77, 8.32, 31.97], [1.38, 9.25, 31.65], [2.2, 6.41, 30.72], [-0.18, 7.33, 30.35], [2.59, 8.85, 29.38], [4.15, 6.87, 29.0], [1.01, 6.86, 27.99], [2.57, 4.87, 27.8], [1.45, 9.22, 26.86], [3.13, 7.25, 26.51], [-0.69, 7.38, 25.34]], "largest_force_eV_per_A": 0.067}, "run_times": ["structure search with the learned potential PET-MAD and D3 (168 atoms): 339 s on 16 vCPUs (Intel Xeon).", "r²SCAN+rVV10 potentials and edges of a bulk crystal in our DFT code (8 atoms): 6 s on 16 vCPUs (AMD EPYC).", "HSE06 band edges of a bulk crystal in our DFT code (8 atoms): 15 s on 16 vCPUs (AMD EPYC).", "r²SCAN+rVV10 relaxation of a slab in our DFT code, 5 runs (72 to 168 atoms): 68 to 545 s each on 16 vCPUs (AMD EPYC, Intel Xeon).", "r²SCAN+rVV10 single point of a slab in our DFT code, 2 runs (168 atoms): 272 to 354 s each on 60 vCPUs (Intel Xeon).", "r²SCAN+rVV10 single point of a slab in our DFT code, 3 runs (72 to 96 atoms): 52 to 139 s each on 16 vCPUs (Intel Xeon)."]}